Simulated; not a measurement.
{"subject": "Segregation of Hg to the Σ9 (221)[1-10] symmetric tilt boundary of Al (fcc)", "series": ["Guests at the Σ9 (221)[1-10] symmetric tilt boundary of Al (fcc), in which the guest changes", "Hg at the grain boundaries of Al (fcc), in which the boundary changes", "Hg at the Σ9 (221)[1-10] symmetric tilt boundary of fcc metals, in which the host changes"], "method": "Plane-wave PAW r²SCAN, at a cutoff of 390 eV, with no spin–orbit coupling, zero-point energy or entropy. The periodic cell has 160 sites and one guest for every 0.96 nm² of the boundary, 10.2 Å from its images. Its size is fixed, and its second boundary, whose atoms are held, is 13.7 Å away. The learned potential PET-MAD proposed forms at the boundary from 21 starts. r²SCAN relaxed 6 of those forms, mostly the likeliest to be lowest. The perfect crystal, in a cell of 256 sites, was searched likewise. The starts had the guest both on sites and in holes, and an atom that it replaces goes to the perfect crystal. A guest beside a vacancy wasn't tried, and a large one may lie lower there. Relaxations ran to 0.015 eV/Å, looser than the program's default, on 4 k-points with a Gaussian smearing of 0.25 eV. Each energy is a single point on 22 k-points, at a smearing of 0.15 eV, with a search for lower electronic states, extrapolated to no smearing. In those the program solves a few k-points and interpolates to the rest, which isn't its default, and the search's trials take a coarser mesh. The other cells' meshes are about as dense. The other methods are such single points on r²SCAN's lowest structures, scaled to their own volume of Al: PBEsol (330 eV, lengths × 1.0048) and RPBE (330 eV, lengths × 1.0177). Neighbours are an element's atoms up to 1.25 times as far as its nearest. A Bader charge is left out where the program warned that the basins are ill-defined. A segregation energy is a form's energy less that of the guest's lowest form in the perfect crystal, so a negative one means that the boundary binds it. Whether the guest would dissolve or precipitate isn't tested.", "known_errors": "In our tests on 14 cases in metals, twice the area moved the lowest segregation energy by 0.04 eV on average (6% of the mean size, and at most 0.20 eV), and the change in the work of separation by 0.05 eV on average (5% of the mean size, and at most 0.39 eV). Harder searches on other potentials found a form over 0.05 eV lower, in the bulk or at the boundary, in none of 40 random cases, and on the faces in 1 of 40.", "lab_check": "This sort missed its lab check, of segregation energies in metals. Differences between guests' enthalpies in one metal were off by 0.43 eV, or 139% of their measured size. The median of three of our higher-energy boundaries stood for a polycrystal. Ours is the lowest site's energy at 0 K, while a measurement is made hot, and averages over many sites.", "clean_boundary": {"method": "r²SCAN", "crystal": "fcc", "sigma": 9, "disorientation_deg": 38.94, "energy_J_m2": 0.585, "excess_volume_A": 0.42, "work_of_separation_J_m2": 1.55, "roomiest_hole_radius_A": 2.22, "roomiest_hole_radius_in_the_bulk_A": 2.0, "repeat_in_coincidence_cells": 1, "found_by": "A search of 1,382 trials on interatomic potentials, ranked by the learned PET-MAD, varied the grains' slide, the boundary's number of atoms and its repeat, at the crystal's composition. r²SCAN relaxed the lowest candidates, and this is the lowest of those that ended soundly, or the simplest that ties with it. Another form lies within 3% of its energy."}, "in_the_perfect_crystal": [{"form": "in place of Al", "r²SCAN": {"site_without_the_guest": {"neighbours": "12 Al at a mean 2.82 Å", "Voronoi_volume_A3": 15.9}, "guest_to_neighbours_A": {"Al": [2.88, 2.88, 2.88, 2.88, 2.88, 2.88, 2.88, 2.88, 2.88, 2.89, 2.89, 2.89]}, "guest_Voronoi_volume_A3": 17.0, "largest_move_of_the_host_A": 0.06, "guest_Bader_charge_e": -1.57}}], "at_the_boundary": [{"form": "in place of Al, 0.6 Å from the plane", "such_places_per_nm2": 8.36, "r²SCAN": {"site_without_the_guest": {"neighbours": "10 Al at a mean 2.79 Å", "Voronoi_volume_A3": 16.9}, "guest_to_neighbours_A": {"Al": [2.7, 2.83, 2.83, 2.86, 2.86, 2.86, 2.86, 2.87, 2.87, 2.89]}, "guest_Voronoi_volume_A3": 18.1, "largest_move_of_the_host_A": 0.09, "segregation_energy_eV": -0.49}}, {"form": "in place of Al, 1.2 Å from the plane (the roomiest site)", "such_places_per_nm2": 8.36, "r²SCAN": {"site_without_the_guest": {"neighbours": "10 Al at a mean 2.80 Å", "Voronoi_volume_A3": 17.5}, "guest_to_neighbours_A": {"Al": [2.69, 2.78, 2.78, 2.86, 2.87, 2.92, 2.93, 2.95, 2.96, 2.97]}, "guest_Voronoi_volume_A3": 18.6, "largest_move_of_the_host_A": 0.09, "guest_Bader_charge_e": -1.42, "segregation_energy_eV": -0.42}}, {"form": "in place of Al, 1.8 Å from the plane", "such_places_per_nm2": 8.36, "r²SCAN": {"site_without_the_guest": {"neighbours": "11 Al at a mean 2.84 Å", "Voronoi_volume_A3": 17.2}, "guest_to_neighbours_A": {"Al": [2.75, 2.75, 2.82, 2.83, 2.88, 2.89, 3.01, 3.1, 3.11, 3.12, 3.13, 3.29]}, "guest_Voronoi_volume_A3": 18.7, "largest_move_of_the_host_A": 0.14, "segregation_energy_eV": -0.27}}, {"form": "in place of Al, 2.5 Å from the plane", "such_places_per_nm2": 8.36, "r²SCAN": {"site_without_the_guest": {"neighbours": "11 Al at a mean 2.82 Å", "Voronoi_volume_A3": 17.0}, "guest_to_neighbours_A": {"Al": [2.79, 2.79, 2.79, 2.79, 2.86, 2.87, 2.96, 2.97, 2.98, 2.98, 3.07]}, "guest_Voronoi_volume_A3": 18.2, "largest_move_of_the_host_A": 0.11, "segregation_energy_eV": -0.27}}, {"form": "in place of Al, 3.9 Å from the plane", "such_places_per_nm2": 8.36, "r²SCAN": {"site_without_the_guest": {"neighbours": "12 Al at a mean 2.83 Å", "Voronoi_volume_A3": 16.1}, "guest_to_neighbours_A": {"Al": [2.86, 2.87, 2.87, 2.87, 2.87, 2.87, 2.87, 2.91, 2.92, 2.93, 2.94, 2.94]}, "guest_Voronoi_volume_A3": 17.1, "largest_move_of_the_host_A": 0.12, "segregation_energy_eV": -0.07}}, {"form": "in place of Al, 3.2 Å from the plane (the tightest site)", "such_places_per_nm2": 8.36, "r²SCAN": {"site_without_the_guest": {"neighbours": "12 Al at a mean 2.82 Å", "Voronoi_volume_A3": 15.8}, "guest_to_neighbours_A": {"Al": [2.81, 2.82, 2.83, 2.85, 2.85, 2.87, 2.88, 2.89, 2.92, 2.93, 2.94, 2.95]}, "guest_Voronoi_volume_A3": 16.9, "largest_move_of_the_host_A": 0.09, "guest_Bader_charge_e": -1.57, "segregation_energy_eV": 0.03}}], "lowest_form": {"segregation_energy_eV": {"r²SCAN": -0.49, "PBEsol": -0.35, "RPBE": -0.36}, "agreement": "The methods agree on the sign. In r²SCAN, PBEsol and RPBE the boundary binds the guest. They span 0.14 eV, or 29% of the largest."}, "cohesion": {"method": "The cell is parted at the weakest cut that was found for the clean boundary (others may be as weak) by 13 Å of vacuum, with a dipole correction, and relaxed. The change in the work of separation is the guest's energy on the faces less that in its lowest form at the boundary (Rice and Wang's measure), so a positive one strengthens it and a negative one embrittles it. This is ideal brittle parting, with no plasticity, and it matters only as far as the guest gathers there. r²SCAN relaxed 5 of the potential's forms on the faces.", "lab_check": "This sort passed its lab check, of the sign of a guest's effect on cohesion in metals. Most of those measurements are loose, and the size of the change is unchecked.", "with_the_guest_in_its_lowest_form_on_or_just_under_either_face": {"form": "in place of Al, 0.5 Å beyond the outermost plane of a face", "r²SCAN": {"site_without_the_guest": {"neighbours": "7 Al at a mean 2.79 Å"}, "guest_off_that_site_A": 0.5, "guest_to_neighbours_A": {"Al": [2.87, 2.87, 2.91, 2.91, 3.01, 3.01, 3.07]}, "largest_move_of_the_host_A": 0.2, "guest_Bader_charge_e": -0.77, "change_in_work_function_eV": 0.07, "segregation_energy_eV": -1.08}, "change_in_work_of_separation_eV_per_guest": {"r²SCAN": -0.59, "PBEsol": -0.51, "RPBE": -0.74}, "at_this_coverage": {"r²SCAN": {"J_m2": -0.1, "percent_of_the_clean_work": -6.4}}, "agreement": "The methods agree on the sign. In r²SCAN, PBEsol and RPBE it lowers the work of separation of the boundary. They span 0.23 eV, or 31% of the largest."}, "with_the_guest_left_where_that_cut_finds_it": "the same form"}, "structure": {"about": "The lowest form at the boundary, relaxed in r²SCAN, in Å, from the guest outwards. The boundary is normal to z.", "cell": [[5.649, 8.474, 0.0], [-5.649, 8.474, 0.0], [0.0, 0.0, 27.466]], "atoms": "Hg 0.00 0.00 0.00; Al 0.01 1.96 1.85; Al -1.44 -2.33 -0.72; Al 1.44 -2.33 -0.72; Al -1.42 1.46 -2.00; Al -1.43 -0.47 2.43; Al 1.43 1.46 -2.00; Al 1.44 -0.47 2.43; Al -2.87 -0.01 -0.04; Al 2.87 -0.01 -0.04; Al 0.00 -0.93 -2.74; Al -2.83 1.95 1.81; Al 2.85 1.95 1.81; Al 0.00 3.76 -1.26; Al -2.83 -0.91 -2.70; Al 2.83 -0.91 -2.70; Al 0.01 -2.78 3.09; Al 0.01 0.95 4.43; Al -1.40 4.21 1.15; Al 1.42 4.21 1.15; Al -1.40 -4.24 1.15; Al 1.42 -4.24 1.15; Al -2.81 3.74 -1.25; Al 2.82 3.74 -1.25; Al -4.24 -0.48 2.36; Al -1.41 -3.30 -3.31; Al 1.42 -3.30 -3.31; Al 4.25 -0.49 2.36; Al 0.00 -4.72 -1.25; Al -4.23 1.45 -1.96; Al 4.24 1.45 -1.96; Al -1.40 0.51 -4.66; Al 1.42 0.51 -4.66; Al 0.01 2.85 -3.99; Al -2.82 -2.79 3.07; Al 2.84 -2.79 3.07; Al -1.41 3.33 3.83; Al 1.43 3.33 3.83; Al -2.82 0.95 4.43; Al 2.84 0.95 4.43; Al -1.40 -1.39 5.12; Al 1.42 -1.39 5.12; Al 0.01 -1.88 -5.33; Al -2.82 2.85 -3.99; Al 2.84 2.85 -3.99; Al -1.41 5.18 -3.29; Al -2.81 -1.88 -5.31; Al 1.42 5.18 -3.29; Al -4.23 0.50 -4.65; Al 2.83 -1.87 -5.31; Al 4.25 0.50 -4.65; Al -1.41 6.18 -0.68; Al 1.41 6.18 -0.67; Al 0.01 5.68 3.07; Al -1.40 -5.15 3.81; Al 1.42 -5.15 3.81; Al -4.23 -1.39 5.09; Al 0.01 -6.53 1.79; Al 4.25 -1.39 5.09; Al 0.01 -3.73 5.77; Al 0.01 -5.62 -3.98; Al 0.01 1.90 -6.65; Al -1.40 2.37 6.45; Al 1.42 2.37 6.45; Al 0.01 0.02 7.11; Al -2.81 -3.73 5.77; Al 2.83 -3.73 5.77; Al -1.40 -4.23 -5.98; Al -1.40 -0.45 -7.31; Al 1.42 -4.23 -5.98; Al 1.43 -0.45 -7.31; Al -1.40 4.25 -5.98; Al -2.81 1.90 -6.65; Al 0.01 4.75 5.77; Al 1.42 4.25 -5.98; Al 2.84 1.90 -6.65; Al -2.81 0.02 7.11; Al 2.84 0.02 7.11; Al 0.00 7.56 -2.69; Al -1.40 -2.33 7.78; Al 1.43 -2.33 7.78; Al -4.22 -0.45 -7.31; Al 0.00 8.46 -0.04; Al 0.02 -2.83 -7.98; Al 4.25 -0.45 -7.31; Al 0.01 6.60 -5.31; Al 0.01 -7.53 4.41; Al -2.81 -2.83 -7.97; Al 2.84 -2.82 -7.97; Al -1.40 -6.10 6.44; Al 1.42 -6.10 6.44; Al -5.64 0.02 7.10; Al 0.02 3.79 8.44; Al -1.39 1.42 9.11; Al 1.43 1.42 9.11; Al 0.01 -6.57 -6.65; Al -1.39 3.30 -8.65; Al 1.43 3.30 -8.65; Al 0.02 0.97 -9.33; Al 0.02 -4.68 8.44; Al -2.81 3.79 8.44; Al 2.84 3.79 8.44; Al 0.02 5.65 -7.97; Al -2.81 0.97 -9.33; Al 2.84 0.97 -9.33; Al 0.02 -0.93 9.78; Al -1.40 6.14 7.77; Al 1.43 6.14 7.77; Al -1.39 -1.41 -9.92; Al 1.43 -1.41 -9.92; Al -4.22 1.42 9.10; Al 4.25 1.42 9.10; Al -1.39 -5.17 -8.65; Al 1.43 -5.17 -8.65; Al -2.81 -0.93 9.78; Al 2.84 -0.93 9.78; Al -4.22 -1.41 -9.92; Al 4.26 -1.41 -9.92; Al -1.39 -3.26 10.46; Al 1.43 -3.26 10.46; Al 0.02 -3.77 -10.66; Al 0.02 2.83 11.06; Al -2.81 -3.77 -10.66; Al 0.02 4.70 -10.66; Al 2.85 -3.77 -10.66; Al -1.39 2.40 -11.37; Al 1.43 2.40 -11.37; Al -2.80 2.83 11.06; Al 2.85 2.83 11.06; Al -1.39 5.21 10.46; Al 1.43 5.21 10.46; Al -1.39 0.47 11.80; Al 1.43 0.47 11.80; Al 0.02 -0.03 -11.93; Al 0.02 -7.50 -9.33; Al -2.80 -0.03 -11.93; Al 2.85 -0.03 -11.93; Al 0.02 7.55 9.78; Al 0.02 -5.64 11.06; Al -4.22 0.47 11.80; Al 4.26 0.47 11.80; Al 0.02 -1.84 12.51; Al -1.39 -2.31 -12.56; Al 1.43 -2.31 -12.56; Al -2.80 -1.84 12.51; Al 2.85 -1.84 12.51; Al -1.39 -6.07 -11.37; Al 1.43 -6.07 -11.37; Al -5.63 -0.03 -11.93; Al -1.39 4.21 13.07; Al 1.43 4.21 13.07; Al -1.39 -4.27 13.07; Al 1.43 -4.27 13.07; Al 0.02 1.92 13.70; Al -1.39 6.16 -12.56; Al 1.43 6.16 -12.56; Al -2.80 1.92 13.70; Al 2.85 1.92 13.70; Al 0.02 6.64 12.51; Al 0.02 -6.55 13.70"}, "run_times": ["relaxations with the learned potential PET-MAD, which propose the guest's sites, 3 runs (160 to 256 atoms): 173 to 336 s each on 16 vCPUs (AMD EPYC).", "r²SCAN relaxation, 19 runs (160 to 257 atoms): 44 to 193 s each on 8 vCPUs (AMD EPYC).", "r²SCAN single point, with a search for lower electronic states, in the DFT code, 8 runs (160 to 256 atoms): 16 to 25 s each on one H200.", "PBEsol stresses of the perfect crystal, for its lattice, in the DFT code (1 atoms): 4 s on 16 vCPUs (AMD EPYC).", "PBEsol single point, with a search for lower electronic states, in the DFT code, 6 runs (160 to 256 atoms): 11 to 20 s each on one H200.", "RPBE stresses of the perfect crystal, for its lattice, in the DFT code (1 atoms): 4 s on 16 vCPUs (AMD EPYC).", "RPBE single point, with a search for lower electronic states, in the DFT code, 5 runs (160 to 256 atoms): 13 to 25 s each on one H200.", "r²SCAN single point, with a search for lower electronic states, in the DFT code (160 atoms): 141 s on 16 vCPUs (AMD EPYC).", "r²SCAN single point, with a search for lower electronic states, in the DFT code, 3 runs (160 atoms): 16 to 24 s each on one H100.", "RPBE single point, with a search for lower electronic states, in the DFT code (160 atoms): 19 s on one H100."]}